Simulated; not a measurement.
{"formula": "SiS2", "space_group": "P2_1/c", "property": "effective masses", "method": {"name": "r²SCAN+rVV10 without spin–orbit coupling or phonons, as the bare bands' conductivity masses, averaged over each edge's carriers at 300 K", "program": "The DFT code and BoltzTraP2 26.3.1", "known_error": "We have no test on bands as narrow as its holes', whose masses depend strongly on the functional, and whose real carriers often hop as small polarons, while in our tests the electrons' masses of 12 semiconductors were 8% off HSE06's."}, "notes": ["The layers lie in the bc plane.", "A carrier's mass is the harmonic mean over directions.", "The distance to the next band is the least at one k-point, among the states within 0.1 eV of the edge.", "Coordinates of k are in the reciprocal axes of the conventional cell.", "The remaining notes are on the crystal's structure and ground state.", "A crystal with this formula and space group has been made, but this one began from another, predicted structure, and needn't have the same arrangement of atoms.", "The gap in r²SCAN+rVV10 is typically 20 to 30% too narrow, by our tests."], "structure": {"cell": {"a": 6.073, "b": 16.091, "c": 5.876, "beta": 101.71}, "sites": [["Si", "4e", 0.1227, 0.0642, 0.1226], ["Si", "4e", 0.365, 0.1947, 0.3569], ["S", "4e", 0.0074, 0.047, 0.758], ["S", "4e", -0.0112, 0.6797, 0.2608], ["S", "4e", 0.4905, 0.1953, 0.7248], ["S", "4e", 0.4764, 0.0787, 0.2447]], "relaxed_in": "r²SCAN+rVV10", "starting_structure": "a guess, made by putting other elements into another crystal's structure, and relaxing or resizing it with learned potentials"}, "values": {"electron_mass_mₑ": 0.75, "electron_masses_by_direction_mₑ": {"at 3° from c": 0.51, "along b": 0.8, "at 3° from the normal to the bc plane": 1.3}, "electron_mass_within_layers_mₑ": 0.62, "electron_density_of_states_mass_mₑ": 1.3, "effective_density_of_conduction_states_at_300_K_per_cm3": 3.5e+19, "conduction_bottom_at": "near k = (0.3, 0, −0.55)", "distance_to_the_next_conduction_band_eV": 0.09, "hole_mass_mₑ": 7.2, "hole_masses_by_direction_mₑ": {"at 3° from c": 3.6, "at 3° from the normal to the bc plane": 10, "along b": 22}, "hole_mass_within_layers_mₑ": 6.2, "hole_density_of_states_mass_mₑ": 9.6, "effective_density_of_valence_states_at_300_K_per_cm3": 7.4e+20, "valence_top_at": "near k = (0.3, 0, −0.55)", "distance_to_the_next_valence_band_eV": 0.0}, "ground_state": {"method": "r²SCAN+rVV10", "program": "dft", "energy_above_hull_meV_per_atom": 0, "magnetic_order": "none"}, "run_times": {"this_property": ["r²SCAN+rVV10 single point with band energies, 6 runs (24 atoms, 16 k-points): from 12 s (bands at 38 k-points) to 57 s (bands at 320 k-points) on 16 vCPUs (AMD EPYC), summing to 3.0 min.", "r²SCAN+rVV10 single point with band energies (24 atoms, 16 k-points, bands at 2 k-points): 14 s on 4 vCPUs (AMD EPYC).", "BoltzTraP2, band interpolation and Boltzmann transport (24 atoms, 12 bands, 644 irreducible k-points): 14 s on 4 vCPUs (Intel Xeon).", "Together these used 51 vCPU-minutes."]}}